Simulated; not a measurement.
{"property": "segregation of a dopant, solute or vacancy to a planar fault", "host": "TiSi2", "host_structure": "C54", "fault": "stacking fault on (0 0 1), with a shift of 1/4[1 1 0]", "guest": "Se on a site of Si", "series": ["Guests on sites of Si at the stacking fault on (0 0 1), with a shift of 1/4[1 1 0] in C54 TiSi2"], "definition": "A segregation energy is that of the cell with the guest at a site, less that with it at the reference, 11.8 Å from the fault's middle. A negative one means that the fault binds the guest.", "method": "r²SCAN, with plane waves and PAW, in a fixed periodic cell of 108 sites, in which the faults lie 26 Å apart and the guest 8.2 Å from its images. The learned potential PET-MAD, which knows no charge, relaxed 15 starts, with the guest or its neighbours pushed off each site. r²SCAN relaxed every atom, from each ideal site, keeping each start's symmetry. The plane waves faded out smoothly about a cutoff of 450 eV, with Gaussian smearing of 0.2 eV, and energies are taken to zero width. It was relaxed on 3×3×1 k-points, and its energy is on 9×9×2. The DFT code's search for lower electronic states ran on each final structure, on the coarser mesh, and included magnetic ones. PBEsol and RPBE repeated the main sites as single points on r²SCAN's structures, at 330 and 330 eV. The structures were scaled by 0.996 for PBEsol and 1.011 for RPBE, which brings the pure host to that functional's own volume. There is no spin–orbit coupling, and no vibration or temperature. Neighbours are listed out to 3.07 Å, or to 1.22 times the nearest one's distance if that is more.", "known_errors": "These segregation energies haven't been checked against measurements. Wider or longer cells, or denser k-meshes, moved the energies of ten substitutional solutes in nonmagnetic elemental metals by 0.005 eV (5%) on average, and at most by 0.02. Larger cells weren't tried in compounds. A search with three times the starts and no symmetry changed one of 13 cases drawn at random, none of them an interstitial, by over 0.01 eV. That was Ni in TiN, by 0.06, which can leave its site in several directions. A metal's expansion is an estimate, corrected by the finer mesh's stress and a guessed stiffness, and can differ by 0.05 Å from its relaxed structure's.", "segregation_energy_on_the_site_nearest_the_fault's_middle_eV": {"r2SCAN": -0.191, "PBEsol": -0.174, "RPBE": -0.178}, "agreement": "The methods agree on the sign. They span 0.017, or 9% of their mean size.", "sites": [{"height_ang": 1.06, "segregation_energy_eV": {"r2SCAN": -0.191, "PBEsol": -0.174, "RPBE": -0.178}, "r2SCAN": {"without_the_guest": {"neighbours_ang": "1 Si at 2.511, 1 Si at 2.549, 1 Ti at 2.569, 1 Ti at 2.574, 1 Si at 2.658, 1 Ti at 2.710, 1 Ti at 2.740, 1 Si at 2.751, 1 Ti at 2.804, 1 Si at 2.846", "bader_charge_e": -0.62}, "neighbours_ang": "1 Ti at 2.545, 1 Ti at 2.551, 1 Ti at 2.662, 1 Si at 2.666, 1 Ti at 2.696, 1 Si at 2.706, 1 Ti at 2.750, 1 Si at 2.783, 1 Si at 2.880, 1 Si at 2.967", "move_off_the_site_ang": 0.02, "bader_charge_e": -1.0, "segregation_on_the_coarser_mesh_eV": -0.225}}, {"height_ang": 3.21, "segregation_energy_eV": {"r2SCAN": -0.142, "PBEsol": -0.133, "RPBE": -0.134}, "r2SCAN": {"without_the_guest": {"neighbours_ang": "1 Si at 2.511, 1 Si at 2.539, 1 Ti at 2.551, 1 Ti at 2.558, 1 Si at 2.679, 1 Ti at 2.720, 1 Si at 2.749, 1 Ti at 2.759, 1 Ti at 2.775, 1 Si at 2.826", "bader_charge_e": -0.63}, "neighbours_ang": "1 Ti at 2.532, 1 Ti at 2.539, 1 Ti at 2.665, 1 Si at 2.666, 1 Si at 2.698, 1 Ti at 2.709, 1 Ti at 2.737, 1 Si at 2.782, 1 Si at 2.882, 1 Si at 2.954", "move_off_the_site_ang": 0.03, "bader_charge_e": -1.0, "segregation_on_the_coarser_mesh_eV": -0.164}}, {"height_ang": 5.35, "segregation_energy_eV": {"r2SCAN": -0.074}, "r2SCAN": {"without_the_guest": {"neighbours_ang": "1 Si at 2.518, 1 Si at 2.539, 1 Ti at 2.554, 1 Ti at 2.562, 1 Si at 2.656, 1 Ti at 2.727, 1 Ti at 2.740, 1 Si at 2.786, 1 Ti at 2.786, 1 Si at 2.812", "bader_charge_e": -0.62}, "neighbours_ang": "1 Ti at 2.535, 1 Ti at 2.545, 1 Si at 2.670, 1 Ti at 2.672, 1 Ti at 2.686, 1 Si at 2.693, 1 Si at 2.743, 1 Ti at 2.755, 1 Si at 2.922, 1 Si at 2.942", "move_off_the_site_ang": 0.04, "bader_charge_e": -1.0, "segregation_on_the_coarser_mesh_eV": -0.084}}, {"height_ang": 9.62, "segregation_energy_eV": {"r2SCAN": 0.001}, "r2SCAN": {"without_the_guest": {"neighbours_ang": "2 Si at 2.521, 2 Ti at 2.546, 1 Si at 2.677, 2 Ti at 2.739, 1 Ti at 2.775, 2 Si at 2.787", "bader_charge_e": -0.62}, "neighbours_ang": "2 Ti at 2.529, 2 Si at 2.675, 2 Ti at 2.683, 1 Ti at 2.752, 1 Si at 2.753, 2 Si at 2.922", "move_off_the_site_ang": 0.05, "bader_charge_e": -1.0, "segregation_on_the_coarser_mesh_eV": -0.003}}, {"height_ang": 11.75, "role": "the reference", "stands_at_eV": 0.0, "r2SCAN": {"without_the_guest": {"neighbours_ang": "2 Si at 2.521, 2 Ti at 2.546, 1 Si at 2.675, 2 Ti at 2.738, 1 Ti at 2.777, 2 Si at 2.789", "bader_charge_e": -0.62}, "neighbours_ang": "2 Ti at 2.530, 1 Si at 2.673, 1 Si at 2.680, 2 Ti at 2.683, 1 Ti at 2.752, 1 Si at 2.754, 2 Si at 2.921", "move_off_the_site_ang": 0.04, "bader_charge_e": -1.0}}], "relaxation_volume_at_the_reference_from_the_cell's_pressure_r2SCAN_ang3": 3.0, "clean_fault_r2SCAN": {"energy_mJ_per_m2": 186, "expansion_along_the_normal_ang": 0.08, "volume_for_each_site_ang3": 14.01}, "perfect_crystal_r2SCAN": {"space_group": "Fddd (70)", "unstrained_cell_to_which_the_indices_refer": {"a_ang": 8.228, "b_ang": 4.778, "c_ang": 8.523, "alpha": 90.0, "beta": 90.0, "gamma": 90.0}, "bulk_modulus_at_fixed_shape_and_sites_GPa": 151}, "structures_r2SCAN": {"about": "The atoms are those nearest the guest, in Å from it, with z along the fault's normal.", "cell_ang": [[7.115, 4.132, 0.0], [-7.157, 4.132, 0.0], [-1.179, -2.066, 25.653]], "at_a_height_of_1.06_ang": ["Se 0.000 0.000 0.000", "Ti 1.208 -0.752 2.110", "Ti -1.134 -0.756 -2.157", "Ti -2.322 1.301 0.028", "Si -1.210 0.697 2.271", "Ti 2.363 1.299 0.006", "Si 1.338 0.595 -2.276", "Ti 0.045 -2.749 0.020", "Si 0.039 2.783 -0.004", "Si -2.415 -1.569 0.002", "Si 2.526 -1.557 -0.011", "Si 1.166 2.036 2.161", "Si -1.188 2.099 -2.178", "Si 1.238 -2.095 -2.186", "Si -1.230 -2.158 2.169", "Si -3.500 0.575 -2.160", "Ti 1.219 3.358 -2.187", "Ti -3.542 -0.744 2.142", "Si 3.621 0.633 2.138", "Si 1.265 -3.504 2.141", "Ti 3.618 -0.752 -2.197", "Ti 0.038 1.312 -4.311", "Si 1.257 0.646 4.283", "Ti -1.152 -0.752 4.310", "Si 0.086 -1.448 -4.313"], "at_the_reference": ["Se 0.000 0.000 0.000", "Ti -0.062 -1.403 2.105", "Ti -1.249 0.643 -2.104", "Si -0.130 1.435 2.251", "Si 1.184 -0.820 -2.260", "Ti 2.290 -1.396 -0.013", "Ti -0.077 2.682 0.006", "Ti -2.380 -1.382 -0.004", "Si 2.381 1.384 -0.001", "Si -0.091 -2.919 -0.004", "Si -2.582 1.371 0.002", "Si 2.388 0.002 2.149", "Si 1.184 2.073 -2.155", "Si -2.440 -0.004 2.152", "Si -1.213 -2.117 -2.158", "Ti 3.499 0.642 -2.135", "Si 2.292 -2.797 2.127", "Si -1.292 3.380 -2.133", "Si -2.467 -2.795 2.122", "Si -3.651 -0.755 -2.130", "Ti 1.116 0.651 4.268", "Ti 1.120 0.649 -4.276", "Si -1.285 -0.739 4.265", "Si -1.280 -0.744 -4.266"]}, "run_times": ["r²SCAN relaxation of the perfect crystal, in the DFT code (6 atoms): 77 s on 8 vCPUs (AMD EPYC).", "a search of a boundary's structures on the learned potential PET-MAD (36 atoms): 45 s on 16 vCPUs (AMD EPYC).", "r²SCAN relaxation of a fault, with single points of it and of the perfect crystal, in the DFT code (36 atoms): 435 s on 16 vCPUs (AMD EPYC).", "a search of a guest's sites and forms on the learned potential PET-MAD (108 atoms): 37 s on 16 vCPUs (AMD EPYC).", "r²SCAN runs of the wide cell without a guest, in the DFT code, 2 runs (108 atoms): 134 to 273 s each on 16 vCPUs (AMD EPYC).", "r²SCAN relaxation and single point of a guest at one site, in the DFT code, 5 runs (108 atoms): 820 to 1,505 s each on 16 vCPUs (Intel Xeon, Intel Xeon Platinum 8488C).", "PBEsol search for the perfect crystal's volume, in the DFT code (6 atoms): 32 s on 8 vCPUs (AMD EPYC).", "PBEsol single points on r²SCAN's structures, in the DFT code, 3 runs (108 atoms): 444 to 566 s each on 16 vCPUs (AMD EPYC, Intel Xeon Platinum 8488C).", "RPBE search for the perfect crystal's volume, in the DFT code (6 atoms): 28 s on 8 vCPUs (AMD EPYC).", "RPBE single points on r²SCAN's structures, in the DFT code, 3 runs (108 atoms): 279 to 455 s each on 16 vCPUs (AMD EPYC, Intel Xeon)."]}